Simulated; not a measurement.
{"series": "Thermal ALD on Mo₅Si₃(110) from MoO2Cl2", "what_changes": "the co-reactant", "about": "These values are gathered from the members' own records, and the series may have further members that aren't given here. A pair of members is compared in the methods that have both. The methods disagree on it if two put it in opposite orders, each by more than any stated margin, and it's otherwise too close to tell if one is within that margin. Signs are counted likewise. A percentage is null where the mean size is within the margin. Agreement between methods doesn't show that they're right.", "quantities": [{"quantity": "the width of the film's window of self-limited growth up to 400 °C, in K (25 for each temperature in it)", "methods_and_checks": ["Our own mean-field simulations of thermal ALD on one face of the film, every 25 °C from 50 to 650 °C, with rate constants from plane-wave DFT: rev-vdW-DF2's structures and vibrations, and each functional's single points. Doses are 10 Pa of the precursor for 2 s and 100 Pa of each co-reactant for 10 s. optB88-vdW is close kin to rev-vdW-DF2, and RPBE has no dispersion, which can give a molecule a false barrier to landing. The model has only the film's own surface and buries free carbon only where a quantity says so, so it can miss the decomposition that ends a real window. It assumes that by-products never return, so that an uphill cycle can run, that a dose of Si or B limits itself, and that just one layer of a compound film can react in a cycle, and mixes freely. It also assumes that H and a co-reactant's own species don't crowd the precursor's, though in DFT's layers they do. Many windows rest on that, so a note gives rev-vdW-DF2's value with shared crowding where it differs. Each cycle has its own list of steps, whose choice can change a carbon-bearing precursor's growth hundreds of times, and decide whether there is any. A full layer can jam, since a step's products need their whole size in it, which can give a false lack of growth. Growth can be very sensitive to those sizes: making one residue 7% smaller cut one cycle's a hundredfold, and giving fragments that differ only in H their own sizes, in place of one, moved some onsets by over 200 K, in several functionals alike. Growth counts as the film's where it's near its composition, the precursor doesn't go on depositing with its residues, and no one foreign solid stays favoured, with over one atom a nm² of its foreign elements on the face, through all the doses (in unlimited growth, the precursor's) of the last cycle, or of most of the last ones where they swing. One usually is after some dose, so a real film may be impure. Growth doesn't count as self-limited where a longer dose of the precursor, or of a co-reactant with Al or Zn, was found to raise the deposit steeply, to several layers. All four functionals put every checked deposition from a halide, a carbonyl or RuO4 too far uphill, by about half of its enthalpy's mean size, so a lack of growth, or etching, may be false even where they agree. This model missed our pass mark against published processes (70% of each outcome right, and temperatures within 50 K, better than guessing their median and 75% in order). So did an earlier version, whose cases guided its changes. It ran at its own doses, on flat faces, and is fitted to no case, but wasn't built blind to any. Growth counted, self-limited or not, at any temperature that the paper tried, unless one foreign solid stayed favoured. The figures are rev-vdW-DF2's. Its new cases are too few for a pass. Of 6 processes that grew the metal, it grew it in 3, but all of those are just old cases with one more dose. In 6 that grew an oxide or a nitride, it grew no metal, but nothing else either. For 7 precursors, its temperatures of decomposition were a mean 219 K from the published ones (42% of the absolute temperature; +162 K with its sign), or 120 K (23%; +40 K) if their carbon can become graphite, against 85 K for guessing their median. Many of the published ones are only upper bounds, and one is disputed. On the old cases, which are no test of the changes, it grew the metal in 19 of the 24 that did (RPBE in 4, and rev-vdW-DF2 in 2 if every adsorbate crowds every other), and wrongly in 3 of the 11 that didn't. It was off by 78 K (16%; +58 K) in 18 lowest reported temperatures of growth, against 47 K for guessing, and by 267 K (50%; +255 K) in 8 of decomposition, or 126 K (24%; +37 K) with graphite, against 86 K. Temperatures outside 50 to 650 °C count as those ends, and without graphite 9 of the 15 precursors didn't decompose below 650 °C. Most of the processes that grew the metal burn the ligands of Ru, Rh or Ir, and none confirms the model's growth from a chloride, or of a silicide or an aluminide. The model also missed our pass mark on published processes for Co, Cu, Ni, Pt, W and four nitrides, with no silicide or aluminide among them. They were listed beforehand, but the model was then changed after runs on closely related cycles, and a few weren't calculated. In rev-vdW-DF2 it grew the metal in 13 of 15 that did (7 if every adsorbate crowds every other, and 4 in RPBE), though two of those were only a Cu precursor's own decomposition. The count stayed at 13 until more of nitrogen's steps were added, which made it 14, but that came after these results had been seen, so the gain is no test. It grew the metal in just 2 of 12 more that had been set aside as poorer tests. It grew a conducting nitride in 2 of 10 that did, and only from 450 °C. Of 28 that gave an oxide, another nitride or nothing, it wrongly grew the conductor in 11 (4 with that crowding), and nothing in 14. With O₂ or O₃ as the only co-reactant, all 12 processes of Co, Cu, Ni and W really gave oxides, but it gave the metal in 7. It was off by a mean 122 K (23% of the absolute temperature; +89 K with its sign) in 11 lowest reported temperatures of growth, most of all on the nitrides, against 79 K for guessing their median. In 11 temperatures of decomposition, many only bounds and none on Cu or Ni, it was off by 264 K (51%; +264 K), or 135 K (26%; +84 K) with graphite, against 66 K. Those figures count as 650 °C the 2 that didn't grow below that, and the 7 that didn't decompose (1 with graphite)."], "members": [{"member": "Si2Cl6 and then H2", "note": "MoOCl2 or SiO leaves as fast as its vapour pressure in the model allows at 550 to 650 °C in rev-vdW-DF2; 350 °C in r²SCAN+rVV10; 550 to 650 °C in optB88-vdW. That rate is an upper bound, and the pressure can be several powers of ten off, so any etching, onset or end of growth there is unsure. Near or below the simulated amounts of O*, DFT's layers rebuild the face or react, so their saturation is unsure, and a real face may go on reacting.", "rev-vdW-DF2": 0.0, "r²SCAN+rVV10": 0.0, "optB88-vdW": 0.0, "RPBE": 0.0}, {"member": "Si2H6", "note": "MoOCl2 or SiO leaves as fast as its vapour pressure in the model allows at 550 to 650 °C in rev-vdW-DF2; 350 °C in r²SCAN+rVV10; 550 to 650 °C in optB88-vdW; 425 to 550 °C in RPBE. That rate is an upper bound, and the pressure can be several powers of ten off, so any etching, onset or end of growth there is unsure. Near or below the simulated amounts of O*, DFT's layers rebuild the face or react, so their saturation is unsure, and a real face may go on reacting.", "rev-vdW-DF2": 0.0, "r²SCAN+rVV10": 0.0, "optB88-vdW": 0.0, "RPBE": 0.0}, {"member": "Si3H8", "note": "MoOCl2 or SiO leaves as fast as its vapour pressure in the model allows at 550 to 650 °C in rev-vdW-DF2; 350 °C in r²SCAN+rVV10; 550 to 650 °C in optB88-vdW; 425 to 550 °C in RPBE. That rate is an upper bound, and the pressure can be several powers of ten off, so any etching, onset or end of growth there is unsure. Near or below the simulated amounts of O*, DFT's layers rebuild the face or react, so their saturation is unsure, and a real face may go on reacting.", "rev-vdW-DF2": 0.0, "r²SCAN+rVV10": 0.0, "optB88-vdW": 0.0, "RPBE": 0.0}, {"member": "SiCl4 and then H2", "note": "MoOCl2 or SiO leaves as fast as its vapour pressure in the model allows at 550 to 650 °C in rev-vdW-DF2; 350 °C in r²SCAN+rVV10; 550 to 650 °C in optB88-vdW. That rate is an upper bound, and the pressure can be several powers of ten off, so any etching, onset or end of growth there is unsure. Near or below the simulated amounts of O*, DFT's layers rebuild the face or react, so their saturation is unsure, and a real face may go on reacting.", "rev-vdW-DF2": 0.0, "r²SCAN+rVV10": 0.0, "optB88-vdW": 0.0, "RPBE": 0.0}, {"member": "SiH2Cl2", "note": "MoOCl2 or SiO leaves as fast as its vapour pressure in the model allows at 550 to 650 °C in rev-vdW-DF2; 350 °C in r²SCAN+rVV10; 550 to 650 °C in optB88-vdW; 425 to 525 °C in RPBE. That rate is an upper bound, and the pressure can be several powers of ten off, so any etching, onset or end of growth there is unsure. Near or below the simulated amounts of O*, DFT's layers rebuild the face or react, so their saturation is unsure, and a real face may go on reacting.", "rev-vdW-DF2": 0.0, "r²SCAN+rVV10": 0.0, "optB88-vdW": 0.0, "RPBE": 0.0}, {"member": "SiH2I2", "note": "MoOCl2 or SiO leaves as fast as its vapour pressure in the model allows at 550 to 650 °C in rev-vdW-DF2; 350 °C in r²SCAN+rVV10; 550 to 650 °C in optB88-vdW; 425 to 550 °C in RPBE. That rate is an upper bound, and the pressure can be several powers of ten off, so any etching, onset or end of growth there is unsure. Near or below the simulated amounts of O*, DFT's layers rebuild the face or react, so their saturation is unsure, and a real face may go on reacting.", "rev-vdW-DF2": 0.0, "r²SCAN+rVV10": 0.0, "optB88-vdW": 0.0, "RPBE": 0.0}, {"member": "SiH3CH3", "note": "MoOCl2 or SiO leaves as fast as its vapour pressure in the model allows at 550 to 650 °C in rev-vdW-DF2; 350 °C in r²SCAN+rVV10; 550 to 650 °C in optB88-vdW; 425 to 550 °C in RPBE. That rate is an upper bound, and the pressure can be several powers of ten off, so any etching, onset or end of growth there is unsure. Near or below the simulated amounts of O*, DFT's layers rebuild the face or react, so their saturation is unsure, and a real face may go on reacting.", "rev-vdW-DF2": 0.0, "r²SCAN+rVV10": 0.0, "optB88-vdW": 0.0, "RPBE": 0.0}, {"member": "SiH3Cl", "note": "MoOCl2 or SiO leaves as fast as its vapour pressure in the model allows at 550 to 650 °C in rev-vdW-DF2; 350 °C in r²SCAN+rVV10; 550 to 650 °C in optB88-vdW; 425 to 550 °C in RPBE. That rate is an upper bound, and the pressure can be several powers of ten off, so any etching, onset or end of growth there is unsure. Near or below the simulated amounts of O*, DFT's layers rebuild the face or react, so their saturation is unsure, and a real face may go on reacting.", "rev-vdW-DF2": 0.0, "r²SCAN+rVV10": 0.0, "optB88-vdW": 0.0, "RPBE": 0.0}, {"member": "SiH3N(CH3)2", "note": "MoOCl2 or SiO leaves as fast as its vapour pressure in the model allows at 550 to 650 °C in rev-vdW-DF2; 350 °C in r²SCAN+rVV10; 550 to 650 °C in optB88-vdW; 425 to 550 °C in RPBE. That rate is an upper bound, and the pressure can be several powers of ten off, so any etching, onset or end of growth there is unsure. Near or below the simulated amounts of O*, DFT's layers rebuild the face or react, so their saturation is unsure, and a real face may go on reacting.", "rev-vdW-DF2": 0.0, "r²SCAN+rVV10": 0.0, "optB88-vdW": 0.0, "RPBE": 0.0}, {"member": "SiH4", "note": "MoOCl2 or SiO leaves as fast as its vapour pressure in the model allows at 550 to 650 °C in rev-vdW-DF2; 350 °C in r²SCAN+rVV10; 550 to 650 °C in optB88-vdW; 425 to 550 °C in RPBE. That rate is an upper bound, and the pressure can be several powers of ten off, so any etching, onset or end of growth there is unsure. Near or below the simulated amounts of O*, DFT's layers rebuild the face or react, so their saturation is unsure, and a real face may go on reacting.", "rev-vdW-DF2": 0.0, "r²SCAN+rVV10": 0.0, "optB88-vdW": 0.0, "RPBE": 0.0}, {"member": "SiH4 and then H2", "note": "MoOCl2 or SiO leaves as fast as its vapour pressure in the model allows at 550 to 650 °C in rev-vdW-DF2; 350 °C in r²SCAN+rVV10; 550 to 650 °C in optB88-vdW; 425 to 550 °C in RPBE. That rate is an upper bound, and the pressure can be several powers of ten off, so any etching, onset or end of growth there is unsure. Near or below the simulated amounts of O*, DFT's layers rebuild the face or react, so their saturation is unsure, and a real face may go on reacting.", "rev-vdW-DF2": 0.0, "r²SCAN+rVV10": 0.0, "optB88-vdW": 0.0, "RPBE": 0.0}, {"member": "SiHCl3 and then H2", "note": "MoOCl2 or SiO leaves as fast as its vapour pressure in the model allows at 550 to 650 °C in rev-vdW-DF2; 350 °C in r²SCAN+rVV10; 575 to 650 °C in optB88-vdW; 425 °C in RPBE. That rate is an upper bound, and the pressure can be several powers of ten off, so any etching, onset or end of growth there is unsure. Near or below the simulated amounts of O*, DFT's layers rebuild the face or react, so their saturation is unsure, and a real face may go on reacting.", "rev-vdW-DF2": 0.0, "r²SCAN+rVV10": 0.0, "optB88-vdW": 0.0, "RPBE": 0.0}], "agreement": {"margin": 25.0, "all methods but RPBE": {"on_each_member's_sign": {"agree": 0, "disagree": 0, "too_close_to_tell": 12}, "on_each_pair's_order": {"agree": 0, "disagree": 0, "too_close_to_tell": 66}}, "all methods": {"on_each_member's_sign": {"agree": 0, "disagree": 0, "too_close_to_tell": 12}, "on_each_pair's_order": {"agree": 0, "disagree": 0, "too_close_to_tell": 66}}, "r²SCAN+rVV10 against rev-vdW-DF2": {"on_each_member's_sign": {"agree": 0, "disagree": 0, "too_close_to_tell": 12}, "on_each_pair's_order": {"agree": 0, "disagree": 0, "too_close_to_tell": 66}, "mean_difference": 0.0, "mean_absolute_difference_as_percent_of_the_mean_size": null, "mean_absolute_difference_in_changes_between_members_as_percent_of_their_mean_size": null}, "optB88-vdW against rev-vdW-DF2": {"on_each_member's_sign": {"agree": 0, "disagree": 0, "too_close_to_tell": 12}, "on_each_pair's_order": {"agree": 0, "disagree": 0, "too_close_to_tell": 66}, "mean_difference": 0.0, "mean_absolute_difference_as_percent_of_the_mean_size": null, "mean_absolute_difference_in_changes_between_members_as_percent_of_their_mean_size": null}, "RPBE against rev-vdW-DF2": {"on_each_member's_sign": {"agree": 0, "disagree": 0, "too_close_to_tell": 12}, "on_each_pair's_order": {"agree": 0, "disagree": 0, "too_close_to_tell": 66}, "mean_difference": 0.0, "mean_absolute_difference_as_percent_of_the_mean_size": null, "mean_absolute_difference_in_changes_between_members_as_percent_of_their_mean_size": null}}}]}